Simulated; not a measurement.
{"formula": "SrScAu2", "space_group": "Fm-3m", "property": "Bader charges", "method": {"name": "r²SCAN, with Bader's analysis of the density", "program": "our DFT code", "known_error": "In our tests on over 100 crystals, our DFT code's and VASP's mean charges of an element differed by 0.01 e in the median, and by about 0.3 e at most, in perchlorates, where our DFT code's match a calculation with all the electrons."}, "notes": ["A Bader charge is not an oxidation state: in a salt it's usually smaller, and in an alloy it also counts how the atoms share the space.", "Our own script averages the atoms' charges, and gives any maximum of the density on a bond between two like atoms of a non-metal or metalloid to those atoms.", "Electrons between the atoms, as in an electride, count as an atom's unless the density has a maximum there.", "The values leave out spin–orbit coupling."], "structure": {"cell": {"a": 7.177}, "sites": [["Sr", "4a", 0, 0, 0], ["Sc", "4b", 0.5, 0.5, 0.5], ["Au", "8c", 0.25, 0.25, 0.25]], "relaxed_in": "r²SCAN", "starting_structure": "a guess, made by putting other elements into a known structure and scaling its cell"}, "values": {"mean_charges_e": {"Sr": 1.33, "Sc": 1.57, "Au": -1.45}, "mean_basin_volumes_Å3": {"Sr": 16.7, "Sc": 13.3, "Au": 31.2}}, "ground_state": {"method": "r²SCAN", "program": "our DFT code", "energy_above_hull_meV_per_atom": 231, "magnetic_order": "none"}, "run_times": {"this_property": ["Our DFT code, r²SCAN single point with Bader charges (4 atoms, 13×13×13 k-mesh): 10 s on 4 vCPUs (AMD EPYC)."]}}